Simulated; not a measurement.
{"material": "amorphous Si₄₃Y₃₀Al₂₇ oxynitride with 40% N", "family": "silicate, aluminate and oxynitride glasses", "design": {"Al": 27, "Mg": 0, "Sr": 0, "La": 0, "Y": 30, "Sc": 0, "Ta": 0, "Ti": 0, "nitrogen": 40}, "nominal_atomic_percent": {"Si": 17.7, "Y": 12.35, "Al": 11.12, "O": 35.3, "N": 23.53}, "method": "One small cell of this glass, which a learned potential quenched from the melt. r²SCAN in the DFT code relaxed the atoms without spin, in a cell whose volume the potential had set, and HSE06 was run on the result. A gap lies between a cell's highest filled and lowest empty levels at Γ, so tail and defect states count. The formation energy is from the elements' crystals and O₂ and N₂ molecules, with no correction. The quench is many orders of magnitude faster than any real melt's, and the glass has no hydrogen or pores, so a deposited film may be denser or lighter. This composition may crystallise, unmix or lose nitrogen when it is really melted.", "check_against_measurements": "None of these values has been checked against measurements.", "atoms_in_the_cell": {"Al": 9, "N": 19, "O": 28, "Si": 14, "Y": 10}, "shows_crystalline_order": false, "formation_energy_ev_per_atom": -2.458, "r2scan_gap_ev": 3.259, "hse06_gap_ev": 4.149, "relaxation": {"converged": true, "steps": 8, "energy_change_ev": -0.12, "largest_force_left_ev_per_angstrom": 0.06}, "structure_from_the_learned_potential": {"cubic_cell_side_angstrom": 10.009, "positions_angstrom": {"Al": [[3.625, 3.247, 2.048], [1.692, 8.444, 1.905], [8.483, 2.412, 7.869], [5.459, 5.16, 1.617], [9.215, 0.267, 1.604], [7.111, 0.689, 3.139], [2.554, 0.237, 9.811], [0.436, 8.03, 9.156], [6.86, 1.562, 5.78]], "N": [[7.238, 4.737, 1.111], [0.475, 7.477, 0.905], [5.883, 5.819, 8.756], [3.995, 4.544, 0.666], [4.763, 4.311, 3.102], [8.725, 8.2, 8.046], [8.085, 1.778, 1.906], [2.614, 1.754, 6.369], [7.093, 4.672, 4.41], [3.307, 9.333, 1.28], [1.457, 4.454, 6.177], [0.669, 6.563, 7.991], [2.456, 7.009, 5.916], [2.399, 7.174, 3.158], [8.449, 6.246, 6.121], [7.433, 3.089, 9.258], [5.352, 6.389, 5.787], [3.391, 5.628, 7.923], [0.286, 2.502, 7.975]], "O": [[9.269, 9.957, 9.878], [9.764, 3.463, 0.601], [4.69, 1.81, 1.076], [4.683, 7.962, 7.794], [7.502, 0.207, 4.899], [1.78, 1.733, 0.206], [9.599, 5.543, 3.046], [7.795, 0.733, 7.791], [4.138, 3.089, 8.251], [7.867, 2.88, 6.324], [2.108, 3.919, 2.851], [8.521, 5.476, 8.827], [4.595, 3.584, 5.573], [5.48, 9.902, 2.806], [0.312, 2.312, 5.206], [6.659, 9.402, 9.663], [8.129, 9.204, 2.495], [0.811, 9.993, 2.329], [3.354, 1.618, 3.011], [0.703, 8.889, 4.901], [7.162, 7.42, 4.202], [6.232, 2.124, 4.158], [5.353, 1.402, 6.744], [1.685, 9.183, 8.703], [5.667, 6.945, 1.802], [3.211, 9.226, 4.696], [4.003, 0.239, 8.83], [1.838, 4.174, 9.409]], "Si": [[4.101, 2.471, 6.687], [7.114, 4.854, 9.35], [4.193, 0.587, 2.06], [5.761, 3.69, 4.278], [6.941, 6.102, 5.262], [8.106, 3.16, 0.935], [1.888, 5.899, 7.078], [1.215, 2.782, 6.534], [9.02, 6.523, 7.693], [8.081, 9.51, 8.861], [4.909, 6.359, 7.447], [2.05, 7.959, 4.631], [3.475, 4.41, 9.102], [0.871, 2.854, 9.515]], "Y": [[9.253, 4.312, 4.858], [4.997, 8.066, 9.942], [1.161, 5.367, 1.517], [8.21, 6.941, 2.168], [8.66, 8.567, 5.557], [4.945, 7.901, 3.718], [5.713, 1.494, 9.146], [1.643, 0.956, 4.16], [3.153, 9.307, 7.023], [3.027, 5.084, 4.508]]}}, "structure_relaxed_by_dft": {"cubic_cell_side_angstrom": 10.009, "positions_angstrom": {"Al": [[3.617, 3.24, 2.045], [1.675, 8.441, 1.91], [8.474, 2.412, 7.869], [5.473, 5.14, 1.626], [9.199, 0.312, 1.603], [7.109, 0.688, 3.156], [2.543, 0.242, 9.819], [0.47, 7.989, 9.14], [6.863, 1.525, 5.819]], "N": [[7.265, 4.767, 1.105], [0.46, 7.487, 0.898], [5.92, 5.872, 8.748], [4.011, 4.537, 0.658], [4.778, 4.263, 3.092], [8.748, 8.182, 8.107], [8.1, 1.834, 1.976], [2.605, 1.763, 6.363], [7.084, 4.696, 4.404], [3.285, 9.334, 1.29], [1.45, 4.451, 6.152], [0.681, 6.557, 7.971], [2.467, 7.007, 5.92], [2.382, 7.155, 3.155], [8.45, 6.255, 6.133], [7.423, 3.081, 9.271], [5.372, 6.441, 5.779], [3.409, 5.603, 7.899], [0.269, 2.522, 7.97]], "O": [[9.215, 0.092, 9.871], [9.767, 3.458, 0.596], [4.711, 1.782, 1.068], [4.647, 7.959, 7.809], [7.49, 0.174, 4.907], [1.779, 1.744, 0.186], [9.592, 5.538, 3.027], [7.772, 0.712, 7.739], [4.147, 3.077, 8.25], [7.85, 2.874, 6.326], [2.1, 3.91, 2.84], [8.544, 5.42, 8.806], [4.613, 3.609, 5.594], [5.478, 9.901, 2.811], [0.294, 2.286, 5.219], [6.658, 9.419, 9.651], [8.106, 9.239, 2.462], [0.788, 9.999, 2.336], [3.348, 1.61, 3.008], [0.721, 8.891, 4.915], [7.209, 7.427, 4.21], [6.246, 2.119, 4.201], [5.323, 1.381, 6.746], [1.676, 9.189, 8.703], [5.653, 6.937, 1.826], [3.219, 9.212, 4.685], [4.0, 0.206, 8.854], [1.842, 4.184, 9.393]], "Si": [[4.093, 2.482, 6.675], [7.117, 4.858, 9.344], [4.187, 0.578, 2.058], [5.773, 3.685, 4.287], [6.957, 6.116, 5.267], [8.104, 3.178, 0.937], [1.9, 5.879, 7.062], [1.203, 2.784, 6.53], [9.028, 6.491, 7.701], [8.093, 9.527, 8.859], [4.916, 6.368, 7.438], [2.067, 7.946, 4.63], [3.484, 4.406, 9.098], [0.871, 2.874, 9.503]], "Y": [[9.226, 4.272, 4.816], [5.006, 8.066, 9.938], [1.139, 5.362, 1.509], [8.198, 6.95, 2.177], [8.698, 8.568, 5.618], [4.979, 7.904, 3.752], [5.702, 1.476, 9.124], [1.633, 0.96, 4.15], [3.146, 9.304, 7.036], [3.015, 5.089, 4.466]]}}, "run_times": ["a learned potential's quench at 7 K/ps in LAMMPS, 4 melts to a run, 4 runs (401 to 403 atoms): 2,922 to 6,467 s each on 4 vCPUs (AMD EPYC, Intel Xeon).", "a learned potential's quench of 6 small cells in LAMMPS (80 atoms): 420 s on 4 vCPUs (AMD EPYC).", "r²SCAN relaxation, 6 runs (80 to 83 atoms): 14 to 59 s each on 16 vCPUs (AMD EPYC).", "r²SCAN single point, 6 runs (80 to 83 atoms): 6 to 9 s each on 16 vCPUs (AMD EPYC, Intel Xeon).", "HSE06 single point, 6 runs (80 to 83 atoms): 12 to 41 s each on 16 vCPUs (AMD EPYC, Intel Xeon)."]}